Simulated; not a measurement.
{"reaction": "SiHI2CH3 + Al(CH3)3 → SiI2(CH3)2 + AlH(CH3)2", "what": "Exchange of ligands in the gas: H on Si changes places with CH3 on the Al of Al(CH3)3.", "about": "One reaction of two uncharged molecules in the gas. The first is a precursor for atomic layer or chemical vapour deposition, a fragment of one or the product of its earlier exchanges, and the other a co-reactant, etchant, by-product or radical that it may meet. Such reactions run where doses overlap, and are only analogues of those on a surface. The reaction was listed by rule, so the same pair may react faster in another way, and its molecules may never have been made. Each is taken as a monomer, though some, such as BH3 and many of Al's, dimerise. Formulas show which atoms are joined, and no multiple bonds.", "method": {"program": "PySCF 2.15.1, in Gaussian basis sets with density fitting. Elements beyond Kr have scalar-relativistic core potentials, and lighter ones no relativity.", "search": "The learned potential OrbMol-v2 searched each molecule's shapes, conformers and spins. It sought the path from random guesses with the bonds half made, and by drawing the free molecules together, and followed each saddle down on both sides. Isomers of one complex are taken to interconvert freely.", "structures": "The lowest few forms of each molecule and the lowest path's saddles were relaxed in ωB97X-D3(BJ), in def2-TZVP with def2-SVP on C and H. So were that path's intermediates, and the reactants' complex and the deepest one where the potential binds them by over 34 kJ/mol, in one whole spin. That functional also gave the harmonic vibrations (by finite differences), the dipoles, the Mayer bond orders and the Hirshfeld charges, whose free atoms are spherical, spin-restricted Hartree–Fock ones.", "energies": "Single points on those structures in def2-TZVPD, with no counterpoise correction. ωB97M-V is the main method, and each molecule has the spin that is lowest in it. Open shells are unrestricted, and so is a singlet saddle, pair's complex or molecule with a partly filled d shell, where ωB97X-D3(BJ) finds that lower. Those states were tested for stability only in that functional, from which the others start. The d⁰ molecules of Cr, Ru and Os were tested too, unless a doubt says otherwise, but are taken as open shells only where all four functionals prefer that by 8 kJ/mol or more, since exact exchange favours it. Other singlet molecules are restricted and untested. r²SCAN has no exact exchange, and usually puts barriers too low. Spin–orbit coupling is left out, but for the levels of free O, OH and halogen atoms, which are from separate first-order PBE0 runs in our DFT code.", "CCSD(T)": "On restricted Hartree–Fock orbitals with a frozen core, in def2-TZVPP, plus MP2's change on going to def2-QZVPP. It isn't extrapolated to a complete basis. Transition metals' outer s and p shells, and the d shells of Ga to Br and In to I, are correlated in these valence bases with no counterpoise correction, which overbinds their saddles and complexes (by up to 26 kJ/mol, or 39%, in a few tests in MP2).", "thermal_terms": "Ideal gases at 1 bar, of rigid rotors with unscaled harmonic vibrations, each in one conformer. The entropy of modes under about 100 cm⁻¹ is damped by Grimme's formula. All the methods share these terms.", "rates": "Transition-state theory from the free reactants over each saddle, with Eckart's tunnelling. That is in series with their meeting, as hard spheres 5 Å across, and with the products' parting, by detailed balance with such a meeting (or for a single product, with its falling apart at kT/h). They're forward rates, in the limit of high pressure, with any complex in a steady state. An error of 10 kJ/mol changes one eightfold at 300 °C. The shared entropies' error can be tenfold too, and isn't in the spread."}, "known_errors": ["Against measurements on small molecules, ωB97M-V missed three of our five marks. Its reaction enthalpies are off by 7 kJ/mol on average (8%) in 27 cases with no transition metal, which passed, and by 20 (24%) in 14 with one, which missed. Its 16 rates of abstraction are off threefold on average, which passed. Its 12 other rates are off twentyfold, and their changes between like cases by 106%, which missed. The worst are its only two of transition metals: Ti(NMe2)4 with NH3 is ten million times too slow, for no known reason, and Fe(CO)4 with H2, which changes spin, 20,000 times too fast. Its 20 activation energies are off by 7 kJ/mol (42%), which missed. In that order CCSD(T), which lacks that Ti case, is off by 6%, 16%, elevenfold, eightfold and 21%. Four more cases have no calculated rate. Nearly all the rates are of silanes and germanes, and none is of Mo, W, Ru, Rh or Ir, nor of an exchange between centres, a silylation, an addition to an oxo or a transfer of O.", "In 47 random cases with a rate, most of them small, a separate search from other random starts gave one over ten times higher in 1 (2%), by 300,000 times, and over ten times lower in 2.", "DFT refines only the potential's lowest saddle for a stage, unless that fails. "], "molecules": {"SiHI2CH3": {"spin": "singlet", "reacting_bonds": ["Si–H 1.48 Å, order 0.94"], "charges_e": ["Si +0.27"], "dipole_D": 1.86, "symmetry_number": 1}, "Al(CH3)3": {"spin": "singlet", "reacting_bonds": ["Al–C 1.96 Å, order 1.05"], "dipole_D": 0.01, "symmetry_number": 6}, "SiI2(CH3)2": {"spin": "singlet", "reacting_bonds": ["Si–C 1.85 Å, order 1.18"], "charges_e": ["Si +0.30"], "dipole_D": 2.39, "symmetry_number": 2}, "AlH(CH3)2": {"spin": "singlet", "reacting_bonds": ["Al–H 1.59 Å, order 0.94"], "charges_e": ["Al +0.55"], "dipole_D": 0.75, "symmetry_number": 2}}, "reaction_enthalpy_at_298_K_kJ_mol": {"ωB97M-V": -13.3, "PW6B95-D3(BJ)": -11.1, "PBE0-D3(BJ)": -12.7, "r²SCAN-D4": -10.6, "CCSD(T)": -13.0, "range": "2.7 kJ/mol, 22% of their mean size", "signs": "agree"}, "of_which_zero_point_kJ_mol": -0.5, "reaction_entropy_at_298_K_J_mol_K": -7.3, "ωB97M-V_reaction_free_energy_at_1_bar_kJ_mol": {"100 °C": -10.9, "200 °C": -10.7, "300 °C": -10.5, "400 °C": -10.3}, "paths": [{"whole_spin": "singlet", "tries": 128, "path": "The lowest found. A lower one may exist.", "stages": [{"saddle_between": "the reactants' complex and the products' complex, by descents in DFT", "imaginary_mode_cm-1": "63i", "enthalpy_over_the_free_reactants_at_298_K_kJ_mol": {"ωB97M-V": 80.0, "PW6B95-D3(BJ)": 66.9, "PBE0-D3(BJ)": 63.2, "r²SCAN-D4": 69.2, "range": "16.8 kJ/mol, 24% of their mean size", "signs": "agree"}, "of_which_zero_point_kJ_mol": 10.0, "entropy_at_298_K_J_mol_K": -197.5, "parting": ["Si–H 1.62 Å, order 0.49", "Al–C 2.15 Å, order 0.46"], "forming": ["Si–C 2.09 Å, order 0.74", "Al–H 1.70 Å, order 0.41"], "other_bonds_between_the_two": ["Si–Al 2.58 Å, order 0.30"], "charge_on_the_first_reactants_atoms_e": -0.16, "structure_Å": "C 0.00 0.00 0.00; H 0.05 0.61 -0.92; H -0.61 -0.90 -0.19; H 1.01 -0.34 0.27; Si -0.75 0.92 1.43; H 0.50 1.16 2.45; I -3.20 1.31 1.19; I -1.10 -0.96 3.10; Al 0.46 2.84 2.65; C -0.85 3.27 4.01; H -1.77 2.68 3.91; H -0.44 3.07 5.02; H -1.13 4.34 3.98; C 2.26 3.52 2.41; H 2.83 3.46 3.35; H 2.82 2.97 1.64; H 2.24 4.58 2.11; C -0.42 2.85 0.69; H -0.85 3.79 1.09; H -1.09 2.64 -0.16; H 0.57 3.04 0.26"}], "lowest_complexes_found": [{"what": "the products' complex", "enthalpy_over_the_free_reactants_at_298_K_kJ_mol": {"ωB97M-V": -49.8, "PW6B95-D3(BJ)": -51.8, "PBE0-D3(BJ)": -53.9, "r²SCAN-D4": -46.8, "range": "7.1 kJ/mol, 14% of their mean size", "signs": "agree"}, "entropy_at_298_K_J_mol_K": -172.8, "parting": ["Si–H 3.30 Å, order 0.03", "Al–C 3.90 Å, order 0.00"], "forming": ["Si–C 1.85 Å, order 1.20", "Al–H 1.61 Å, order 0.89"], "other_bonds_between_the_two": ["I–Al 2.85 Å, order 0.35"], "charge_on_the_first_reactants_atoms_e": 0.09}, {"what": "the reactants' complex", "enthalpy_over_the_free_reactants_at_298_K_kJ_mol": {"ωB97M-V": -27.6, "PW6B95-D3(BJ)": -31.0, "PBE0-D3(BJ)": -30.8, "r²SCAN-D4": -25.7, "range": "5.3 kJ/mol, 18% of their mean size", "signs": "agree"}, "entropy_at_298_K_J_mol_K": -167.2, "parting": ["Si–H 1.47 Å, order 0.94", "Al–C 1.97 Å, order 1.03"], "forming": ["Si–C 3.71 Å, order 0.00", "Al–H 3.50 Å, order 0.00"], "other_bonds_between_the_two": ["I–Al 2.90 Å, order 0.27"], "charge_on_the_first_reactants_atoms_e": 0.23}]}], "rates": {"°C": [100, 200, 300, 400], "log10_rate_constant_cm3_per_molecule_and_s": {"ωB97M-V": [-27.9, -25.4, -23.7, -22.5], "PW6B95-D3(BJ)": [-26.1, -24.0, -22.5, -21.5], "PBE0-D3(BJ)": [-25.6, -23.6, -22.2, -21.2], "r²SCAN-D4": [-26.4, -24.2, -22.7, -21.7], "range": [2.3, 1.8, 1.5, 1.3]}, "ωB97M-V_log10_chance_per_collision": [-18.4, -15.9, -14.3, -13.1], "ωB97M-V_limited_at_300_°C_by": "a saddle", "ωB97M-V_tunnelling_factor_at_the_highest_saddle": [1.0, 1.0, 1.0, 1.0]}, "run_times": ["search over shapes, conformers and spins, with the learned potential OrbMol-v2, 4 runs (8 to 13 atoms): 15 to 26 s each on 4 vCPUs (AMD EPYC).", "ωB97X-D3(BJ) relaxations and vibrations, and single points in four functionals, in PySCF, 2 runs (8 to 11 atoms): 223 to 284 s each on 8 vCPUs (AMD EPYC).", "ωB97X-D3(BJ) relaxations and vibrations, and single points in four functionals, in PySCF, 2 runs (10 to 13 atoms): 106 to 320 s each on 4 vCPUs (AMD EPYC).", "search for a reaction's path, with the learned potential OrbMol-v2, 2 runs (21 atoms): 571 to 694 s each on 16 vCPUs (AMD EPYC).", "ωB97X-D3(BJ) saddle search and vibrations, and single points in four functionals, in PySCF (21 atoms): 3,697 s on 8 vCPUs (AMD EPYC).", "ωB97X-D3(BJ) relaxation of a complex, its vibrations, and single points in four functionals, in PySCF, 2 runs (21 atoms): 1,653 to 2,637 s each on 8 vCPUs (AMD EPYC).", "CCSD(T) in a triple-zeta basis, and MP2 in that and a quadruple-zeta one, in PySCF, 2 runs (8 to 13 atoms): 398 to 488 s each on 8 vCPUs (AMD EPYC).", "CCSD(T) in a triple-zeta basis, and MP2 in that and a quadruple-zeta one, in PySCF (11 atoms): 1,248 s on 16 vCPUs (Intel Xeon).", "CCSD(T) in a triple-zeta basis, and MP2 in that and a quadruple-zeta one, in PySCF (10 atoms): 158 s on 4 vCPUs (AMD EPYC)."]}